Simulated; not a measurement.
{"formula": "MnNbS5", "space_group": "P2_1/m", "property": "lattice thermal conductivity", "of": {"temperature_K": 300}, "method": {"name": "harmonic phonons by finite displacements in r²SCAN+rVV10", "program": "Our DFT code for the forces and phonopy 4.13 for the interpolation, with our own scripts for the force constants and sums", "known_error": "In our tests of r²SCAN, 11 of 136 crystals with a measured structure had an imaginary mode, and in 7 crystals whose lowest mode was at 20i to 73i cm⁻¹, VASP's lay within 9 cm⁻¹ of it."}, "notes": ["Its magnetic state has less symmetry than its space group, as has any distortion that comes with it, which can split modes, and where it makes two kinds of one named point, the softer is listed.", "The electrons are smeared by 0.15 eV, which weakens any anomaly that comes from the Fermi surface.", "The k-points can move a metal's low modes far: in our tests a denser mesh raised one by half in one metal, and made a large imaginary one real in another.", "The remaining notes are on the crystal's structure and ground state.", "Without a U, r²SCAN+rVV10 can turn an insulating sulfide or selenide with moments into a metal, as r²SCAN did GaV₄S₈ in our tests, though most such metals had no gap in HSE06 either.", "r²SCAN+rVV10 can give a metal moments that are too large, or that the real one lacks, and can choose the wrong order."], "caution": "Some of these results are doubtful; see the notes after them.", "structure": {"cell": {"a": 8.806, "b": 3.365, "c": 9.985, "beta": 114.89}, "sites": [["Mn", "2e", 0.0673, 0.25, 0.3923], ["Nb", "2e", 0.7765, 0.25, 0.8642], ["S", "2e", 0.0118, 0.25, 0.131], ["S", "2e", 0.1325, 0.25, 0.6487], ["S", "2e", 0.3408, 0.25, 1.0154], ["S", "2e", 0.4598, 0.25, 0.2414], ["S", "2e", 0.7369, 0.25, 0.5918]], "relaxed_in": "r²SCAN+rVV10", "starting_structure": "a guess, made by putting other elements into a structure that a learned potential had relaxed, and scaling its cell"}, "values": {"conductivity_W_per_m_K": null}, "ground_state": {"method": "r²SCAN+rVV10", "program": "our DFT code", "energy_above_hull_meV_per_atom": 5, "magnetic_order": "antiferromagnetic"}, "notes_on_the_results": {"notes": ["No conductivity was calculated, since the Boltzmann equation needs every phonon to be real.", "The imaginary modes weren't calculated again with more k-points, although too few can make one where the bands are steep.", "There are imaginary modes at 4 of the 8 wavevectors that were calculated. The lowest calculated mode is 73i cm⁻¹ at Γ. It has 68% of its kinetic energy on S, 19% on Mn and 13% on Nb. S moves furthest. So in r²SCAN the crystal would distort at 0 K, but that functional can invent such a mode in a magnetic metal. In our test it gave a stable ferromagnet (hcp Co) a mode of about 250i cm⁻¹ in two codes, where PBEsol has a real one at 266 cm⁻¹.", "The remaining notes are on the crystal's structure and ground state.", "A non-collinear magnetic order, of which none was calculated, is likely to be lower.", "In its magnetic order, a distortion strains the crystal by up to 0.3% and shifts atoms by up to 0.03 Å, which is averaged out in the structure that is given."]}, "run_times": {"this_property": ["Our DFT code, r²SCAN+rVV10 single point, 190 runs (spin-polarised): from 34 s to 1.7 min (both of those: 28 atoms, 80 k-points) on 16 vCPUs (AMD EPYC), summing to 3.5 h.", "phonopy, phonon spectrum and thermal properties from given force constants (14 atoms): 3 s on 4 vCPUs (AMD EPYC).", "phonopy, phonon density of states from given force constants (14 atoms): 2 s on 4 vCPUs (AMD EPYC).", "Together these used 56 vCPU-hours."]}}